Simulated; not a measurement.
{"formula": "Ca3P14", "space_group": "P2_1/c", "property": "effective masses", "method": {"name": "r²SCAN without spin–orbit coupling or phonons, as the bare bands' conductivity masses, averaged over each edge's carriers at 300 K", "program": "The DFT code and BoltzTraP2 26.3.1", "known_error": "In our tests against HSE06 with spin–orbit coupling, r²SCAN's mean masses were 8% off for the electrons of 12 semiconductors and 13% off for the holes of nine, which were mostly too light."}, "notes": ["A carrier's mass is the harmonic mean over directions.", "The distance to the next band is the least at one k-point, among the states within 0.1 eV of the edge.", "Coordinates of k are in the reciprocal axes of the conventional cell.", "The remaining notes are on the crystal's structure and ground state.", "The gap in r²SCAN is typically 20 to 30% too narrow, by our tests."], "caution": "The crystal's structure or ground state is in some doubt; see the notes after the results.", "values": {"electron_mass_mₑ": 0.83, "electron_masses_by_direction_mₑ": {"at 2° from a": 0.44, "along b": 1.1, "at 2° from the normal to the ab plane": 2.3}, "electron_density_of_states_mass_mₑ": 1.4, "effective_density_of_conduction_states_at_300_K_per_cm3": 4.3e+19, "conduction_bottom_at": "near k = (0.49, 0, −0.36)", "distance_to_the_next_conduction_band_eV": 0.0, "hole_mass_mₑ": 1.2, "hole_masses_by_direction_mₑ": {"along b": 0.79, "at 16° from a": 1.4, "at 16° from the normal to the ab plane": 2.1}, "hole_density_of_states_mass_mₑ": 1.2, "effective_density_of_valence_states_at_300_K_per_cm3": 3.1e+19, "valence_top_at": "Γ", "distance_to_the_next_valence_band_eV": 0.18}, "structure": {"cell": {"a": 6.24, "b": 12.8, "c": 11.751, "beta": 124.45}, "sites": [["Ca", "2a", 0, 0, 0], ["Ca", "4e", 0.3238, 0.1477, 0.4305], ["P", "4e", 0.0352, 0.6388, 0.8701], ["P", "4e", 0.1758, 0.5138, 0.1778], ["P", "4e", 0.2052, 0.2437, 0.1216], ["P", "4e", 0.2089, 0.078, 0.8466], ["P", "4e", 0.415, 0.6867, 0.7318], ["P", "4e", 0.4223, 0.6565, 0.5506], ["P", "4e", 0.4706, 0.5246, 0.808]], "relaxed_in": "r²SCAN", "starting_structure": "a guess, made by putting other elements into another crystal's structure, and relaxing or resizing it with learned potentials"}, "ground_state": {"method": "r²SCAN", "program": "dft", "energy_above_hull_meV_per_atom": 40, "magnetic_order": "none"}, "notes_on_the_results": {"notes": ["The remaining notes are on the crystal's structure and ground state.", "The crystal's relaxation moved far from the starting structure."]}, "run_times": {"this_property": ["r²SCAN single point with band energies, 6 runs (34 atoms, 12 k-points): from 21 s (bands at 30 k-points) to 78 s (bands at 320 k-points) on 16 vCPUs (AMD EPYC), summing to 4.6 min.", "r²SCAN single point with band energies (34 atoms, 12 k-points, bands at 1 k-point): 23 s on 4 vCPUs (AMD EPYC).", "BoltzTraP2, band interpolation and Boltzmann transport (34 atoms, 11 bands, 562 irreducible k-points): 15 s on 4 vCPUs (AMD EPYC).", "Together these used 76 vCPU-minutes."]}}